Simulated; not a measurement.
{"series": "Adsorption of ZnEt2 on hydroxylated Al₂O₃, beyond DFT", "what_changes": "its form and face", "about": "These values are gathered from the members' own records, and the series may have further members that aren't given here. A pair of members is compared in the methods that have both. The methods disagree on it if two put it in opposite orders, each by more than any stated margin, and it's otherwise too close to tell if one is within that margin. Signs are counted likewise. A percentage is null where the mean size is within the margin. Agreement between methods doesn't show that they're right.", "quantities": [{"quantity": "adsorption energy, in eV", "methods_and_checks": ["Plane-wave PAW DFT, with one adsorbate in a periodic slab's cell. A learned potential proposed the poses, r²SCAN+rVV10 relaxed the best, and the other functionals took its lowest structure, which they relaxed again on metals and left as it was elsewhere, so another form may be lower in them. Each value is for the lowest structure found in which the adsorbate stays whole, counted from the clean slab and the free adsorbate, and is negative for binding. A member that reacted in every start, or in effect in its lowest structure, is missing. Reactions weren't searched for and no barrier was calculated, so a member with no remark on a lower product may be only metastable too. Members can also differ in their cell, as each one's coverage shows, and unlike surfaces in their slab's thickness and in how fully they're ended. The methods beyond DFT are single points on r²SCAN+rVV10's structures. The RPA takes the whole slab and PBEsol's orbitals, and rSE adds renormalised single excitations. A CCSD(T)-corrected value is RPA+rSE's on the slab, or failing that r²SCAN+rVV10's, plus CCSD(T)'s difference from it on a capped cluster."], "members": [{"member": "hydroxylated α-Al₂O₃(0001), with 15.3 bridging OH per nm²", "note": "0.7 per nm²; Zn bonded to the surface's O at 2.16 Å; in r²SCAN+rVV10 its class is unchecked against measurements; in RPA+rSE its class is unchecked against measurements", "RPA+rSE": -0.83, "RPA": -0.56, "r²SCAN+rVV10": -0.88, "rev-vdW-DF2": -0.64, "RPBE-D3": -0.87, "HSE06-D3": -0.95, "ωB97M-V": -0.9}, {"member": "amorphous Al₂O₃ with 7.2 OH per nm²", "note": "0.5 per nm²; Zn partly bonded to the surface's O at 2.32 Å; counted from a metastable form of the clean slab; the search also met a lower product of a reaction, at -1.45 eV in r²SCAN+rVV10; in r²SCAN+rVV10 its class is unchecked against measurements; in RPA+rSE its class is unchecked against measurements", "RPA+rSE": -1.04, "RPA": -0.71, "r²SCAN+rVV10": -1.1, "rev-vdW-DF2": -0.81, "RPBE-D3": -0.97, "HSE06-D3": -1.13, "ωB97M-V": -1.12}], "agreement": {"margin": 0.05, "all methods": {"on_each_member's_sign": {"agree": 2, "disagree": 0}, "on_each_pair's_order": {"agree": 1, "disagree": 0}}, "RPA against RPA+rSE": {"on_each_member's_sign": {"agree": 2, "disagree": 0}, "on_each_pair's_order": {"agree": 1, "disagree": 0}, "mean_difference": 0.3, "mean_absolute_difference_as_percent_of_the_mean_size": 32.1, "mean_absolute_difference_in_changes_between_members_as_percent_of_their_mean_size": 28.6}, "r²SCAN+rVV10 against RPA+rSE": {"on_each_member's_sign": {"agree": 2, "disagree": 0}, "on_each_pair's_order": {"agree": 1, "disagree": 0}, "mean_difference": -0.055, "mean_absolute_difference_as_percent_of_the_mean_size": 5.9, "mean_absolute_difference_in_changes_between_members_as_percent_of_their_mean_size": 4.8}, "rev-vdW-DF2 against RPA+rSE": {"on_each_member's_sign": {"agree": 2, "disagree": 0}, "on_each_pair's_order": {"agree": 1, "disagree": 0}, "mean_difference": 0.21, "mean_absolute_difference_as_percent_of_the_mean_size": 22.5, "mean_absolute_difference_in_changes_between_members_as_percent_of_their_mean_size": 19.0}, "RPBE-D3 against RPA+rSE": {"on_each_member's_sign": {"agree": 2, "disagree": 0}, "on_each_pair's_order": {"agree": 1, "disagree": 0}, "mean_difference": 0.015, "mean_absolute_difference_as_percent_of_the_mean_size": 5.9, "mean_absolute_difference_in_changes_between_members_as_percent_of_their_mean_size": 52.4}, "HSE06-D3 against RPA+rSE": {"on_each_member's_sign": {"agree": 2, "disagree": 0}, "on_each_pair's_order": {"agree": 1, "disagree": 0}, "mean_difference": -0.105, "mean_absolute_difference_as_percent_of_the_mean_size": 11.2, "mean_absolute_difference_in_changes_between_members_as_percent_of_their_mean_size": 14.3}, "ωB97M-V against RPA+rSE": {"on_each_member's_sign": {"agree": 2, "disagree": 0}, "on_each_pair's_order": {"agree": 1, "disagree": 0}, "mean_difference": -0.075, "mean_absolute_difference_as_percent_of_the_mean_size": 8.0, "mean_absolute_difference_in_changes_between_members_as_percent_of_their_mean_size": 4.8}}}]}